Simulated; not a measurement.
{"formula": "Y5AsTe5", "space_group": "C2/m", "property": "orbital make-up of the electronic states", "method": {"name": "r²SCAN+rVV10, with Löwdin's projections of the states", "program": "our DFT code", "known_error": "In our tests on 61 crystals, our DFT code and VASP agreed within 0.05 eV on a centre and 1 point on a share nine times in ten, but another choice of orbitals often changes a share by 10 to 60% of itself, and typically moves a centre by 0.1 eV, or by 0.3 for an early metal's d and 0.7 for a metal's p."}, "notes": ["Our DFT code projects the states on free atoms' orbitals, made orthogonal by Löwdin's method, and our own script averages over energy, so counts and shares are approximate.", "A shell's centre is the mean energy of the middle 80% of its filled states, over all its element's atoms, and its marks are the means around their 10% and 90% points. Its count includes its share of the bonds, so a formally empty shell has one too.", "Energies are from the Fermi level, and states are counted down to −17 eV. A shell may have gaps between its marks, so its centre is a mean and needn't be a level. Weight in a distant band can pull a mark far out, and the centre too.", "Densities of states are of both spins, and are converged to about 5%, except beside narrow peaks and in dips. Those at the Fermi level are averaged over about 0.1 eV, so beside a steep edge they take in its tail.", "The rest of the states lies in shells that aren't named, such as most elements' outer s, or in no orbital, as between the atoms. Most metals' empty p shells aren't projected on, so their neighbours' counts and shares take in part of that weight.", "The d shell of Y is wide enough to take in part of the neighbours' states, so its weight in the filled states and at the Fermi level can be too high.", "These states are calculated without spin–orbit coupling, which would split Te 5p."], "structure": {"cell": {"a": 13.554, "b": 6.076, "c": 8.534, "beta": 108.67}, "sites": [["Y", "2a", 0, 0, 0], ["Y", "4i", 0.3424, 0, 0.16], ["Y", "4i", 0.3438, 0, 0.6815], ["As", "2b", 0, 0.5, 0], ["Te", "2d", 0, 0.5, 0.5], ["Te", "4i", 0.1694, 0, 0.337], ["Te", "4i", 0.1635, 0, 0.824]], "relaxed_in": "r²SCAN+rVV10", "starting_structure": "a guess, made by putting other elements into a known structure and scaling its cell"}, "values": {"filled_shells": {"Y 4d": {"electrons_per_atom": 2.1, "centre_eV": null, "lower_mark_eV": null, "upper_mark_eV": -0.5}, "As 4s": {"electrons_per_atom": 1.5, "centre_eV": -11.38, "lower_mark_eV": -11.5, "upper_mark_eV": -11.2}, "As 4p": {"electrons_per_atom": 4.0, "centre_eV": -3.32, "lower_mark_eV": -4.7, "upper_mark_eV": -2.5}, "Te 5s": {"electrons_per_atom": 1.7, "centre_eV": -12.15, "lower_mark_eV": -12.6, "upper_mark_eV": -11.4}, "Te 5p": {"electrons_per_atom": 4.6, "centre_eV": -3.75, "lower_mark_eV": -5.1, "upper_mark_eV": -2.3}}, "states_at_the_fermi_level_per_eV_per_atom": 0.33, "mean_states_per_eV_per_atom_in_ranges_from_the_fermi_level": {"−1.5 to 0 eV": 0.12, "−0.3 to 0 eV": 0.28, "0 to 0.3 eV": 0.37, "0 to 1.5 eV": 0.56}, "shares_at_the_fermi_level_percent": {"Y 4d": 84, "Te 5p": 9, "As 4p": 2, "the rest": 5}, "states_at_the_fermi_level_per_eV_per_atom_of_its_element": {"Y 4d": 0.62, "As 4s": 0.003, "As 4p": 0.057, "Te 5s": 0.002, "Te 5p": 0.064}}, "ground_state": {"method": "r²SCAN+rVV10", "program": "our DFT code", "energy_above_hull_meV_per_atom": 17, "magnetic_order": "none"}, "notes_on_the_results": {"notes": ["Part of Y 4d lies far down, among the s bands, which pull its lower mark down to −9.5 eV, and can pull its centre too, which comes out at −3.62 eV, so neither is given as a value.", "Within 1.5 eV of the Fermi level the density of states, per eV and atom and averaged over about 0.1 eV, is highest (0.94) at the upper end of that range. Unaveraged, it is under 0.002, as in a gap or a very light band, from about −1.53 to −1.03 eV."]}, "run_times": {"this_property": ["Our DFT code, r²SCAN+rVV10 single point with density of states (11 atoms, 245 k-points, 1,152-point k-mesh for the density of states): 59 s on 16 vCPUs (AMD EPYC)."]}}